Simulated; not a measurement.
{"series": "Adsorption of water and the alcohols, ROH, on α-quartz SiO₂(0001) with 9.7 F per nm²", "what_changes": "the group R", "about": "These values are gathered from the members' own records, and the series may have further members that aren't given here. A pair of members is compared in the methods that have both. The methods disagree on it if two put it in opposite orders, each by more than any stated margin, and it's otherwise too close to tell if one is within that margin. Signs are counted likewise. A percentage is null where the mean size is within the margin. Agreement between methods doesn't show that they're right.", "quantities": [{"quantity": "adsorption energy, in eV", "methods_and_checks": ["Plane-wave PAW DFT, with one adsorbate in a periodic slab's cell. A learned potential proposed the poses, r²SCAN+rVV10 relaxed the best, and the other functionals took its lowest structure, which they relaxed again on metals and left as it was elsewhere, so another form may be lower in them. Each value is for the lowest structure found in which the adsorbate stays whole, counted from the clean slab and the free adsorbate, and is negative for binding. A member that reacted in every start, or in effect in its lowest structure, is missing. Reactions weren't searched for and no barrier was calculated, so a member with no remark on a lower product may be only metastable too. Members can also differ in their cell, as each one's coverage shows, and unlike surfaces in their slab's thickness and in how fully they're ended."], "members": [{"member": "H2O", "note": "0.7 per nm²; hydrogen-bonded; its class is unchecked against measurements", "r²SCAN+rVV10": -0.36, "rev-vdW-DF2": -0.27, "RPBE-D3": -0.21, "HSE06-D3": -0.28, "ωB97M-V": -0.33}, {"member": "MeOH", "note": "0.7 per nm²; O bonded to the surface's Si at 2.11 Å, hydrogen-bonded; its class is unchecked against measurements", "r²SCAN+rVV10": -0.48, "rev-vdW-DF2": -0.37, "RPBE-D3": -0.22, "HSE06-D3": -0.36, "ωB97M-V": -0.46}, {"member": "EtOH", "note": "0.7 per nm²; O bonded to the surface's Si at 2.07 Å, hydrogen-bonded; its class is unchecked against measurements", "r²SCAN+rVV10": -0.52, "rev-vdW-DF2": -0.41, "RPBE-D3": -0.26, "HSE06-D3": -0.41, "ωB97M-V": -0.51}], "agreement": {"margin": 0.05, "all methods": {"on_each_member's_sign": {"agree": 3, "disagree": 0}, "on_each_pair's_order": {"agree": 0, "disagree": 0, "too_close_to_tell": 3}}, "rev-vdW-DF2 against r²SCAN+rVV10": {"on_each_member's_sign": {"agree": 3, "disagree": 0}, "on_each_pair's_order": {"agree": 2, "disagree": 0, "too_close_to_tell": 1}, "mean_difference": 0.103, "mean_absolute_difference_as_percent_of_the_mean_size": 22.8, "mean_absolute_difference_in_changes_between_members_as_percent_of_their_mean_size": 12.5}, "RPBE-D3 against r²SCAN+rVV10": {"on_each_member's_sign": {"agree": 3, "disagree": 0}, "on_each_pair's_order": {"agree": 0, "disagree": 0, "too_close_to_tell": 3}, "mean_difference": 0.223, "mean_absolute_difference_as_percent_of_the_mean_size": 49.3, "mean_absolute_difference_in_changes_between_members_as_percent_of_their_mean_size": 68.8}, "HSE06-D3 against r²SCAN+rVV10": {"on_each_member's_sign": {"agree": 3, "disagree": 0}, "on_each_pair's_order": {"agree": 2, "disagree": 0, "too_close_to_tell": 1}, "mean_difference": 0.103, "mean_absolute_difference_as_percent_of_the_mean_size": 22.8, "mean_absolute_difference_in_changes_between_members_as_percent_of_their_mean_size": 25.0}, "ωB97M-V against r²SCAN+rVV10": {"on_each_member's_sign": {"agree": 3, "disagree": 0}, "on_each_pair's_order": {"agree": 2, "disagree": 0, "too_close_to_tell": 1}, "mean_difference": 0.02, "mean_absolute_difference_as_percent_of_the_mean_size": 4.4, "mean_absolute_difference_in_changes_between_members_as_percent_of_their_mean_size": 12.5}}}]}